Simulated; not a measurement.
{"material": "P4/nmm Ba₂OTe(001) on I-42m Cu₂ZnSiTe₄(110)", "family": "junctions of semiconductors and insulators", "design": {"substrate": "Cu2ZnSiTe4", "film": "Ba2OTe", "fit": 1}, "method": "One abrupt interface between two stoichiometric slabs in vacuum, at 0 K, with the film strained to the substrate. Indices are on the axes of each space group's standard setting. Each crystal was relaxed beforehand in r²SCAN+rVV10 in VASP. The learned potential PET-MAD ranked its faces and endings, and with D3 chose the arrangement, and but for magnetic metals and some other magnets set the film's thinning and inner displacements and each slab's far face, which DFT holds as they are. r²SCAN+rVV10 in our DFT code (PAW, 480 eV, dipole correction) relaxed up to 6 Å on each side of the interface, and the same atoms of each slab alone, for up to three pairs of endings. The values are those of the pair with the highest work of separation less the cost of its two cuts, which is the potential's less what the bare slabs gain in DFT. Band edges are those of the unstrained bulk crystals in HSE06, plus any spin–orbit shift from r²SCAN in VASP, lined up by the atoms' potentials in each slab's middle, and followed to the interface along any field there.", "check_against_measurements": {"summary": "The valence offsets were compared with published measurements on 103 pairs, whatever face was measured, and the conduction offsets on 40, many of them derived from measured gaps. They were 0.91 and 0.93 eV off (root mean square). Half of the valence offsets were within 0.38 eV, but 19 missed by over 1 eV, and the worst by 3.9 eV. Sorted afterwards, those with a face that is said to be made neutral by a partly filled plane, or with a warning of a field, did no better than predicting no change, and those with a gap of over 6 eV were about 1.2 eV off. The work and the dipole are unchecked. About a fifth of the library was added after this comparison: most of its magnets, ordered alloys and semimetals, every crystal of over 24 atoms, and those with Pr, Nd or a noble gas.", "properties": {"valence offset": {"bar": "missed, with a mean error in a change of 0.92 eV, against a bar of 0.35 and 1.76 for predicting no change", "least_change_taken_as_resolved": "0.95 eV"}, "conduction offset": {"bar": "missed, with a mean error in a change of 0.70 eV, against a bar of 0.35 and 1.42 for predicting no change", "least_change_taken_as_resolved": "0.95 eV"}}}, "known_limit": "Our DFT code often warns that a k-mesh, which is shifted off Γ, lacks the crystal's symmetry. For 107 bulk crystals with that warning, the HSE06 gaps were within 0.1 eV of VASP's. Its effect on the slabs is untested.", "warnings": ["Nothing tests how far the two crystals would react in time, or whether this interface could be grown. Other faces, endings or oxygen contents can give very different values."], "caution": "Some of these results are doubtful; see the notes after them.", "substrate": {"formula": "Cu2ZnSiTe4", "space_group": "I-42m", "lattice_lengths_A": [5.952, 5.952, 11.845], "face": "(110)", "cells_in_the_ending": 1, "outer_planes_before_relaxing": "CuTe, ZnSiTe₂ at 2.1 Å (the cut goes through a plane of Cu₂Te₂, and leaves it partly filled, with CuTe)", "on_the_relaxed_bare_face": "each element's outermost atom lies at a depth of 0.0 Å for Te, 0.8 Å for Cu, 2.2 Å for Si and 2.8 Å for Zn", "hse06_gap_eV": 0.88, "r2scan_rvv10_gap_without_spin_orbit_coupling_eV": 0.5, "spin_orbit_coupling_included": true, "bare_ionisation_energy_eV": 5.18, "bare_electron_affinity_eV": 4.31}, "film": {"formula": "Ba2OTe", "space_group": "P4/nmm", "lattice_lengths_A": [5.042, 5.042, 9.982], "face": "(001)", "cells_in_the_ending": 1, "outer_planes_before_relaxing": "Ba, Te at 0.4 Å, O at 2.4 Å", "on_the_relaxed_bare_face": "each element's outermost atom lies at a depth of 0.0 Å for Ba, 0.3 Å for Te and 2.4 Å for O", "note": "The lattice lengths are the unstrained crystal's, and the bare levels the strained film's.", "hse06_gap_eV": 2.42, "r2scan_rvv10_gap_without_spin_orbit_coupling_eV": 2.1, "spin_orbit_coupling_included": true, "bare_ionisation_energy_eV": 4.33, "bare_electron_affinity_eV": 1.91}, "fit": "6 cells of Ba₂OTe(001) on 3 of Cu₂ZnSiTe₄(110), with [110] along [1-11], in 149.6 Å² and 240 atoms; the film is strained by +1.9% and −3.8% in the plane and +0.5% along its normal", "values": {"valence_offset_eV": -0.51, "conduction_offset_eV": 1.03, "work_of_separation_J_per_m2": 0.49, "shortest_distance_across_A": 2.54, "interface_dipole_eV": -1.37, "alignment": "straddling (type I), with the lower conduction edge in Cu₂ZnSiTe₄ and the higher valence edge in Cu₂ZnSiTe₄"}, "standard_errors": {}, "definitions": {"valence_offset_eV": "The film's valence edge less the substrate's.", "conduction_offset_eV": "The film's conduction edge less the substrate's.", "work_of_separation_J_per_m2": "The energy to part the interface into two relaxed slabs, with the film still strained.", "shortest_distance_across_A": "The shortest distance between an atom of the substrate and one of the film.", "interface_dipole_eV": "How far joining raises the film's levels against the substrate's, from where a common vacuum level puts them."}, "search": ["the learned potential PET-MAD, with D3's dispersion, relaxed 32 placings, and has a work of separation of 0.49 J/m² for this one", "Cu₂ZnSiTe₄ ends, before relaxing and in one cell of its face, in CuTe, ZnSiTe₂ at 2.1 Å (the cut goes through a plane of Cu₂Te₂, and leaves it partly filled, with CuTe)", "Ba₂OTe ends, before relaxing and in one cell of its face, in Ba, Te at 0.4 Å, O at 2.4 Å"], "other_endings": [], "bonding": "shortest distance across 2.54 Å (Te–Cu, the film's atom first); contacts within 1.17 times their covalent radii and 0.7 Å of both atoms' shortest: Te–Cu 2.0 per nm² at 2.54 Å, Ba–Te 3.3 per nm² at 3.33–3.67 Å", "structure": {"cell_A": [[7.266, 0.0, 0.0], [0.096, 20.584, 0.0], [0.0, 0.0, 57.6]], "symbols": "Cu Te Zn Si Te Te Te Cu Cu Te Zn Si Te Te Te Cu Cu Te Zn Si Te Te Te Cu Cu Te Zn Si Te Te Te Cu Cu Te Zn Si Te Te Te Cu Cu Te Zn Si Te Te Te Cu Cu Te Zn Si Te Te Te Cu Cu Te Zn Si Te Te Te Cu Cu Te Zn Si Te Te Te Cu Cu Te Zn Si Te Te Te Cu Cu Te Zn Si Te Te Te Cu Cu Te Zn Si Te Te Te Cu Cu Te Zn Si Te Te Te Cu Cu Te Zn Si Te Te Te Cu Cu Te Zn Si Te Te Te Cu Cu Te Zn Si Te Te Te Cu Cu Te Zn Si Te Te Te Cu Cu Te Zn Si Te Te Te Cu Ba Te O Ba Ba O Te Ba Ba Te O Ba Ba O Te Ba Ba Te O Ba Ba O Te Ba Ba Te O Ba Ba O Te Ba Ba Te O Ba Ba O Te Ba Ba Te O Ba Ba O Te Ba Ba Te O Ba Ba O Te Ba Ba Te O Ba Ba O Te Ba Ba Te O Ba Ba O Te Ba Ba Te O Ba Ba O Te Ba Ba Te O Ba Ba O Te Ba Ba Te O Ba Ba O Te Ba", "substrate_atoms": 144, "positions_from_the_learned_potential_A": [[4.23, 0.49, 7.49], [6.45, 0.96, 6.71], [2.89, 3.33, 9.51], [7.29, 20.57, 8.84], [2.4, 0.8, 9.04], [5.1, 4.31, 8.64], [6.08, 0.9, 10.98], [5.93, 3.47, 10.91], [3.72, 0.01, 11.08], [1.15, 4.33, 11.15], [7.27, 0.0, 13.15], [2.44, 3.43, 13.15], [4.87, 4.2, 13.15], [2.51, 0.88, 13.15], [1.19, 4.32, 15.19], [3.63, 0.0, 15.26], [6.07, 3.43, 15.26], [6.01, 0.89, 15.33], [2.44, 3.43, 17.36], [7.27, 0.0, 17.36], [2.43, 0.77, 17.36], [4.95, 4.31, 17.36], [6.01, 0.89, 19.4], [6.07, 3.43, 19.47], [3.63, 0.0, 19.47], [1.19, 4.32, 19.53], [7.27, 0.0, 21.57], [2.44, 3.43, 21.57], [4.87, 4.2, 21.57], [2.51, 0.88, 21.57], [1.19, 4.32, 23.61], [3.63, 0.0, 23.68], [6.07, 3.43, 23.68], [6.01, 0.89, 23.74], [2.44, 3.43, 25.78], [7.27, 0.0, 25.78], [2.43, 0.77, 25.78], [4.95, 4.31, 25.78], [6.0, 0.89, 27.8], [6.14, 3.47, 27.91], [3.48, 0.05, 28.02], [1.25, 4.38, 27.84], [0.56, 20.38, 29.39], [2.53, 3.45, 29.82], [5.06, 4.1, 30.17], [2.63, 0.93, 30.29], [1.5, 4.7, 31.65], [6.57, 3.52, 32.19], [1.84, 7.35, 7.49], [4.06, 7.82, 6.71], [0.5, 10.19, 9.51], [4.81, 6.84, 8.84], [7.28, 7.66, 9.04], [2.71, 11.17, 8.64], [3.69, 7.76, 10.98], [3.54, 10.33, 10.91], [1.33, 6.87, 11.08], [6.02, 11.19, 11.15], [4.88, 6.86, 13.15], [7.31, 10.29, 13.15], [2.48, 11.06, 13.15], [0.12, 7.74, 13.15], [6.06, 11.18, 15.19], [1.24, 6.86, 15.26], [3.68, 10.29, 15.26], [3.62, 7.75, 15.33], [7.31, 10.29, 17.36], [4.88, 6.86, 17.36], [0.04, 7.63, 17.36], [2.56, 11.17, 17.36], [3.62, 7.75, 19.4], [3.68, 10.29, 19.47], [1.24, 6.86, 19.47], [6.06, 11.18, 19.53], [4.88, 6.86, 21.57], [7.31, 10.29, 21.57], [2.48, 11.06, 21.57], [0.12, 7.74, 21.57], [6.06, 11.18, 23.61], [1.24, 6.86, 23.68], [3.68, 10.29, 23.68], [3.62, 7.75, 23.74], [7.31, 10.29, 25.78], [4.88, 6.86, 25.78], [0.04, 7.63, 25.78], [2.56, 11.17, 25.78], [3.65, 7.75, 27.85], [3.57, 10.4, 28.05], [1.15, 6.94, 28.01], [5.99, 11.21, 27.82], [5.39, 6.62, 29.44], [7.17, 10.35, 29.87], [2.4, 10.98, 30.3], [0.25, 7.83, 30.26], [5.75, 11.18, 31.73], [3.89, 12.96, 31.89], [6.72, 14.21, 7.49], [1.67, 14.68, 6.71], [5.38, 17.05, 9.51], [2.42, 13.71, 8.84], [4.89, 14.52, 9.04], [0.32, 18.04, 8.64], [1.3, 14.62, 10.98], [1.15, 17.19, 10.91], [6.2, 13.73, 11.08], [3.63, 18.05, 11.15], [2.49, 13.72, 13.15], [4.92, 17.15, 13.15], [0.09, 17.92, 13.15], [5.0, 14.6, 13.15], [3.67, 18.04, 15.19], [6.12, 13.72, 15.26], [1.29, 17.15, 15.26], [1.23, 14.61, 15.33], [4.92, 17.15, 17.36], [2.49, 13.72, 17.36], [4.92, 14.49, 17.36], [0.17, 18.03, 17.36], [1.23, 14.61, 19.4], [1.29, 17.15, 19.47], [6.12, 13.72, 19.47], [3.67, 18.04, 19.53], [2.49, 13.72, 21.57], [4.92, 17.15, 21.57], [0.09, 17.92, 21.57], [5.0, 14.6, 21.57], [3.67, 18.04, 23.61], [6.12, 13.72, 23.68], [1.29, 17.15, 23.68], [1.23, 14.61, 23.74], [4.92, 17.15, 25.78], [2.49, 13.72, 25.78], [4.92, 14.49, 25.78], [0.17, 18.03, 25.78], [1.24, 14.6, 27.85], [1.23, 17.2, 27.96], [6.03, 13.76, 27.99], [3.62, 18.08, 27.79], [2.85, 13.44, 29.53], [4.73, 17.2, 29.87], [7.25, 17.9, 30.1], [5.09, 14.66, 30.23], [3.52, 18.42, 31.65], [1.28, 17.31, 32.23], [3.67, 13.15, 50.89], [3.69, 16.58, 50.56], [3.67, 13.15, 48.5], [1.86, 14.86, 47.58], [5.49, 14.86, 47.6], [3.68, 16.58, 46.7], [3.66, 13.15, 44.61], [3.68, 16.58, 44.25], [3.67, 13.15, 40.93], [3.68, 16.58, 40.57], [3.67, 13.15, 38.48], [1.89, 14.85, 37.56], [5.54, 14.82, 37.67], [3.79, 16.53, 36.76], [3.65, 13.13, 34.47], [3.97, 16.5, 34.32], [3.7, 20.01, 50.89], [3.63, 2.86, 50.56], [3.7, 20.01, 48.5], [1.79, 1.14, 47.58], [5.43, 1.14, 47.6], [3.62, 2.86, 46.7], [3.7, 20.01, 44.61], [3.62, 2.86, 44.25], [3.7, 20.01, 40.93], [3.62, 2.86, 40.57], [3.7, 20.01, 38.48], [1.74, 1.12, 37.58], [5.33, 1.17, 37.54], [3.48, 2.86, 36.65], [3.64, 20.03, 34.86], [3.42, 2.87, 34.16], [7.32, 16.58, 50.89], [7.34, 20.01, 50.56], [7.32, 16.58, 48.5], [5.51, 18.29, 47.58], [1.87, 18.29, 47.6], [7.33, 20.01, 46.7], [7.31, 16.58, 44.61], [7.33, 20.01, 44.25], [7.31, 16.58, 40.93], [7.33, 20.01, 40.57], [7.31, 16.58, 38.48], [5.53, 18.34, 37.63], [1.92, 18.3, 37.54], [7.3, 19.99, 36.61], [0.35, 16.55, 34.47], [7.26, 20.0, 34.2], [3.64, 6.29, 50.89], [3.66, 9.72, 50.56], [3.64, 6.29, 48.5], [1.83, 8.0, 47.58], [5.46, 8.0, 47.6], [3.65, 9.72, 46.7], [3.63, 6.29, 44.61], [3.65, 9.72, 44.25], [3.63, 6.29, 40.93], [3.65, 9.72, 40.57], [3.63, 6.29, 38.48], [1.85, 8.0, 37.55], [5.47, 7.99, 37.59], [3.71, 9.77, 36.67], [3.68, 6.29, 34.77], [3.68, 9.63, 34.19], [7.26, 2.86, 50.89], [7.28, 6.29, 50.56], [7.26, 2.86, 48.5], [5.44, 4.57, 47.58], [1.81, 4.57, 47.6], [7.27, 6.29, 46.7], [7.25, 2.86, 44.61], [7.26, 6.29, 44.25], [7.25, 2.86, 40.93], [7.27, 6.29, 40.57], [7.25, 2.86, 38.48], [5.38, 4.58, 37.53], [1.78, 4.59, 37.6], [7.26, 6.25, 36.68], [6.9, 2.82, 34.61], [7.23, 6.39, 34.25], [7.29, 9.72, 50.89], [7.31, 13.15, 50.56], [7.29, 9.72, 48.5], [5.47, 11.43, 47.58], [1.84, 11.43, 47.6], [7.3, 13.15, 46.7], [7.28, 9.72, 44.61], [7.3, 13.15, 44.25], [7.28, 9.72, 40.93], [7.3, 13.15, 40.57], [7.28, 9.72, 38.48], [5.53, 11.4, 37.53], [1.86, 11.4, 37.57], [0.06, 13.2, 36.62], [0.18, 9.7, 34.87], [0.11, 13.07, 34.16]], "relaxed_positions_A": [[4.23, 0.49, 7.49], [6.45, 0.96, 6.71], [2.89, 3.33, 9.51], [7.29, 20.57, 8.84], [2.4, 0.8, 9.04], [5.1, 4.31, 8.64], [6.08, 0.9, 10.98], [5.93, 3.47, 10.91], [3.72, 0.01, 11.08], [1.15, 4.33, 11.15], [7.27, 0.0, 13.15], [2.44, 3.43, 13.15], [4.87, 4.2, 13.15], [2.51, 0.88, 13.15], [1.19, 4.32, 15.19], [3.63, 0.0, 15.26], [6.07, 3.43, 15.26], [6.01, 0.89, 15.33], [2.44, 3.43, 17.36], [7.27, 0.0, 17.36], [2.43, 0.77, 17.36], [4.95, 4.31, 17.36], [6.01, 0.89, 19.4], [6.07, 3.43, 19.47], [3.63, 0.0, 19.47], [1.19, 4.32, 19.53], [7.27, 0.0, 21.57], [2.44, 3.43, 21.57], [4.87, 4.2, 21.57], [2.51, 0.88, 21.57], [1.19, 4.32, 23.61], [3.63, 0.0, 23.68], [6.07, 3.43, 23.68], [6.01, 0.89, 23.74], [2.44, 3.43, 25.78], [7.27, 0.0, 25.78], [2.43, 0.77, 25.78], [4.95, 4.31, 25.78], [5.99, 0.9, 27.79], [6.11, 3.46, 27.92], [3.52, 0.05, 27.99], [1.22, 4.37, 27.83], [0.54, 20.4, 29.42], [2.53, 3.49, 29.81], [5.08, 4.1, 30.17], [2.63, 0.96, 30.23], [1.5, 4.68, 31.67], [6.58, 3.52, 32.2], [1.84, 7.35, 7.49], [4.06, 7.82, 6.71], [0.5, 10.19, 9.51], [4.81, 6.84, 8.84], [7.28, 7.66, 9.04], [2.71, 11.17, 8.64], [3.69, 7.76, 10.98], [3.54, 10.33, 10.91], [1.33, 6.87, 11.08], [6.02, 11.19, 11.15], [4.88, 6.86, 13.15], [7.31, 10.29, 13.15], [2.48, 11.06, 13.15], [0.12, 7.74, 13.15], [6.06, 11.18, 15.19], [1.24, 6.86, 15.26], [3.68, 10.29, 15.26], [3.62, 7.75, 15.33], [7.31, 10.29, 17.36], [4.88, 6.86, 17.36], [0.04, 7.63, 17.36], [2.56, 11.17, 17.36], [3.62, 7.75, 19.4], [3.68, 10.29, 19.47], [1.24, 6.86, 19.47], [6.06, 11.18, 19.53], [4.88, 6.86, 21.57], [7.31, 10.29, 21.57], [2.48, 11.06, 21.57], [0.12, 7.74, 21.57], [6.06, 11.18, 23.61], [1.24, 6.86, 23.68], [3.68, 10.29, 23.68], [3.62, 7.75, 23.74], [7.31, 10.29, 25.78], [4.88, 6.86, 25.78], [0.04, 7.63, 25.78], [2.56, 11.17, 25.78], [3.62, 7.75, 27.84], [3.54, 10.37, 28.03], [1.15, 6.93, 27.99], [5.97, 11.19, 27.81], [5.33, 6.62, 29.49], [7.16, 10.36, 29.86], [2.39, 10.99, 30.26], [0.22, 7.83, 30.21], [5.71, 11.1, 31.72], [4.22, 13.15, 32.03], [6.72, 14.21, 7.49], [1.67, 14.68, 6.71], [5.38, 17.05, 9.51], [2.42, 13.71, 8.84], [4.89, 14.52, 9.04], [0.32, 18.04, 8.64], [1.3, 14.62, 10.98], [1.15, 17.19, 10.91], [6.2, 13.73, 11.08], [3.63, 18.05, 11.15], [2.49, 13.72, 13.15], [4.92, 17.15, 13.15], [0.09, 17.92, 13.15], [5.0, 14.6, 13.15], [3.67, 18.04, 15.19], [6.12, 13.72, 15.26], [1.29, 17.15, 15.26], [1.23, 14.61, 15.33], [4.92, 17.15, 17.36], [2.49, 13.72, 17.36], [4.92, 14.49, 17.36], [0.17, 18.03, 17.36], [1.23, 14.61, 19.4], [1.29, 17.15, 19.47], [6.12, 13.72, 19.47], [3.67, 18.04, 19.53], [2.49, 13.72, 21.57], [4.92, 17.15, 21.57], [0.09, 17.92, 21.57], [5.0, 14.6, 21.57], [3.67, 18.04, 23.61], [6.12, 13.72, 23.68], [1.29, 17.15, 23.68], [1.23, 14.61, 23.74], [4.92, 17.15, 25.78], [2.49, 13.72, 25.78], [4.92, 14.49, 25.78], [0.17, 18.03, 25.78], [1.23, 14.61, 27.84], [1.23, 17.19, 27.95], [6.06, 13.73, 27.95], [3.61, 18.08, 27.79], [2.86, 13.42, 29.54], [4.75, 17.23, 29.87], [7.28, 17.92, 30.09], [5.1, 14.66, 30.17], [3.56, 18.42, 31.67], [1.29, 17.34, 32.23], [3.66, 13.13, 50.94], [3.68, 16.56, 50.6], [3.66, 13.13, 48.55], [1.84, 14.84, 47.62], [5.48, 14.85, 47.64], [3.67, 16.56, 46.74], [3.65, 13.13, 44.65], [3.67, 16.56, 44.3], [3.65, 13.13, 40.97], [3.67, 16.56, 40.62], [3.65, 13.13, 38.53], [1.89, 14.85, 37.61], [5.54, 14.8, 37.71], [3.8, 16.52, 36.78], [3.7, 13.11, 34.52], [3.95, 16.49, 34.36], [3.69, 19.99, 50.94], [3.61, 2.84, 50.6], [3.69, 20.0, 48.55], [1.78, 1.12, 47.62], [5.41, 1.12, 47.64], [3.6, 2.84, 46.74], [3.68, 19.99, 44.65], [3.6, 2.84, 44.3], [3.68, 19.99, 40.97], [3.61, 2.84, 40.62], [3.68, 19.99, 38.53], [1.72, 1.1, 37.63], [5.31, 1.16, 37.58], [3.46, 2.84, 36.68], [3.59, 20.02, 34.86], [3.4, 2.85, 34.22], [7.31, 16.56, 50.94], [7.33, 19.99, 50.6], [7.31, 16.56, 48.55], [5.49, 18.28, 47.62], [1.86, 18.28, 47.64], [7.32, 19.99, 46.74], [7.3, 16.56, 44.65], [7.31, 19.99, 44.3], [7.3, 16.56, 40.97], [7.32, 19.99, 40.62], [7.3, 16.56, 38.53], [5.51, 18.32, 37.69], [1.91, 18.28, 37.57], [7.27, 19.98, 36.64], [0.34, 16.53, 34.44], [7.23, 19.99, 34.25], [3.63, 6.27, 50.94], [3.65, 9.7, 50.6], [3.63, 6.27, 48.55], [1.81, 7.98, 47.62], [5.44, 7.99, 47.64], [3.64, 9.7, 46.74], [3.62, 6.27, 44.65], [3.63, 9.7, 44.3], [3.62, 6.27, 40.97], [3.64, 9.7, 40.62], [3.62, 6.27, 38.53], [1.84, 7.99, 37.6], [5.46, 7.98, 37.63], [3.69, 9.76, 36.69], [3.66, 6.28, 34.78], [3.65, 9.61, 34.25], [7.24, 2.84, 50.94], [7.26, 6.27, 50.6], [7.24, 2.84, 48.55], [5.43, 4.55, 47.62], [1.79, 4.55, 47.64], [7.25, 6.27, 46.74], [7.23, 2.84, 44.65], [7.25, 6.27, 44.3], [7.24, 2.84, 40.97], [7.25, 6.27, 40.62], [7.24, 2.84, 38.53], [5.37, 4.56, 37.57], [1.77, 4.58, 37.66], [7.24, 6.24, 36.71], [6.9, 2.81, 34.61], [7.21, 6.37, 34.3], [7.27, 9.7, 50.94], [7.29, 13.13, 50.6], [7.28, 9.7, 48.55], [5.46, 11.41, 47.62], [1.83, 11.42, 47.64], [7.28, 13.13, 46.74], [7.27, 9.7, 44.65], [7.28, 13.13, 44.3], [7.27, 9.7, 40.97], [7.29, 13.13, 40.62], [7.27, 9.7, 38.53], [5.51, 11.4, 37.56], [1.84, 11.39, 37.63], [0.08, 13.19, 36.64], [0.15, 9.68, 34.87], [0.14, 13.05, 34.2]], "largest_force_eV_per_A": 0.032}, "notes_on_the_results": {"warnings": ["Cu₂ZnSiTe₄'s bare levels, and so the dipole, are those of its partly filled plane, and may be far from a real surface's. So may the line-up, where the crystals hardly bond.", "The joined cell has rearranged, moving an atom of Cu in Cu₂ZnSiTe₄ by 2.9 Å, and another search could end elsewhere.", "Alone, the slab of Cu₂ZnSiTe₄ has rearranged, moving an atom of Cu by 2.4 Å. Its bare levels are that slab's, and the work is measured against it."]}, "run_times": ["structure search with the learned potential PET-MAD and D3 (240 atoms): 290 s on 16 vCPUs (Intel Xeon).", "r²SCAN+rVV10 potentials and edges of a bulk crystal in our DFT code, 2 runs (8 atoms): 6 to 8 s each on 16 vCPUs (AMD EPYC).", "HSE06 band edges of a bulk crystal in our DFT code, 2 runs (8 atoms): 8 to 17 s each on 16 vCPUs (AMD EPYC).", "r²SCAN+rVV10 relaxation of a slab in our DFT code, 3 runs (96 to 240 atoms): 136 to 2,685 s each on 16 vCPUs (AMD EPYC, Intel Xeon).", "r²SCAN+rVV10 single point of a slab in our DFT code (240 atoms): 802 s on 60 vCPUs (Intel Xeon).", "r²SCAN+rVV10 single point of a slab in our DFT code, 2 runs (96 to 144 atoms): 88 to 231 s each on 16 vCPUs (AMD EPYC)."]}